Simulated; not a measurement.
{"formula": "Hf3Po2", "space_group": "I4/mmm", "property": "orbital make-up of the electronic states", "method": {"name": "r²SCAN+rVV10, with Löwdin's projections of the states", "program": "our DFT code", "known_error": "In our tests on 61 crystals, our DFT code and VASP agreed within 0.05 eV on a centre and 1 point on a share nine times in ten, but another choice of orbitals often changes a share by 10 to 60% of itself, and typically moves a centre by 0.1 eV, or by 0.3 for an early metal's d and 0.7 for a metal's p."}, "notes": ["Our DFT code projects the states on free atoms' orbitals, made orthogonal by Löwdin's method, and our own script averages over energy, so counts and shares are approximate.", "A shell's centre is the mean energy of the middle 80% of its filled states, over all its element's atoms, and its marks are the means around their 10% and 90% points. Its count includes its share of the bonds, so a formally empty shell has one too.", "Energies are from the Fermi level, and states are counted down to −17 eV. A shell may have gaps between its marks, so its centre is a mean and needn't be a level. Weight in a distant band can pull a mark far out, and the centre too.", "Densities of states are of both spins, and are converged to about 5%, except beside narrow peaks and in dips. Those at the Fermi level are averaged over about 0.1 eV, so beside a steep edge they take in its tail.", "The rest of the states lies in shells that aren't named, such as most elements' outer s, or in no orbital, as between the atoms. Most metals' empty p shells aren't projected on, so their neighbours' counts and shares take in part of that weight.", "These states are calculated without spin–orbit coupling, which would split Hf 5d and Po 6p.", "The remaining notes are on the crystal's structure and ground state.", "Nearly all the compounds of Po from which the hull is built are copies of like elements' compounds, so a missing competing phase is likelier than usual."], "structure": {"cell": {"a": 3.735, "c": 18.911}, "sites": [["Hf", "2a", 0, 0, 0], ["Hf", "4e", 0, 0, 0.4128], ["Po", "4e", 0, 0, 0.1654]], "relaxed_in": "r²SCAN+rVV10", "starting_structure": "a guess, made by putting other elements into another crystal's structure, with its cell estimated from like compounds, by learned potentials and a fit to DFT's volumes"}, "values": {"filled_shells": {"Hf 5d": {"electrons_per_atom": 3.1, "centre_eV": -1.72, "lower_mark_eV": -5.2, "upper_mark_eV": -0.3}, "Po 6p": {"electrons_per_atom": 4.3, "centre_eV": -3.48, "lower_mark_eV": -5.5, "upper_mark_eV": -1.4}}, "states_at_the_fermi_level_per_eV_per_atom": 0.58, "mean_states_per_eV_per_atom_in_ranges_from_the_fermi_level": {"−1.5 to 0 eV": 0.84, "−0.3 to 0 eV": 0.77, "0 to 0.3 eV": 0.43, "0 to 1.5 eV": 0.54}, "shares_at_the_fermi_level_percent": {"Hf 5d": 88, "Po 6p": 7, "the rest": 5}, "states_at_the_fermi_level_per_eV_per_atom_of_its_element": {"Hf 5d": 0.85, "Po 6p": 0.11}}, "ground_state": {"method": "r²SCAN+rVV10", "program": "our DFT code", "energy_above_hull_meV_per_atom": 0, "magnetic_order": "none"}, "notes_on_the_results": {"notes": ["Within 1.5 eV of the Fermi level the density of states, per eV and atom and averaged over about 0.1 eV, is highest (1.23) at −1.25 eV. It stays above half of that from −1.58 to −1.02 eV, which reaches beyond those 1.5 eV. Within 1.5 eV of the Fermi level it is lowest (0.36) at +0.55 eV."]}, "run_times": {"this_property": ["Our DFT code, r²SCAN+rVV10 single point with density of states (5 atoms, 10×10×10 k-mesh, 18×18×18 k-mesh for the density of states): 33 s on 16 vCPUs (Intel Xeon)."]}}